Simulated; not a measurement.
{"subject": "a clean grain boundary", "material": "NiSi2 (fluorite)", "boundary": "Σ3 (22-1)/(001)[1-10] asymmetric tilt boundary", "method": "Plane-wave PAW DFT in our DFT code, at 0 K, without vibrations or spin–orbit coupling. The cell is a periodic bicrystal of 99 atoms, with two equivalent boundaries about 15 Å apart. r²SCAN relaxed its atoms (to 0.01 eV/Å, from a shaken start in place of the program's test for saddles) and its third vector, with the other two held at r²SCAN's bulk lattice. The boundary's energy is the bicrystal's excess over the perfect crystal, on the same k-points in the plane. The work of separation is the energy to part one boundary into two faces in the same repeat, so it has no plastic work and no larger reconstruction. The faces are as the cut leaves them, and may keep part of the boundary. r²SCAN relaxed the faces on a coarser mesh, and their energy is on the bicrystal's. The values in PBEsol and RPBE are single points on r²SCAN's structures, scaled evenly to each method's own bulk volume. The bicrystal's mesh has 80 k-points, a Gaussian smearing of 0.15 eV is extrapolated to none, and the smooth cutoff's middle is 480 eV in r²SCAN, 450 eV in PBEsol and 450 eV in RPBE. The search for lower electronic states was on for these energies.", "search": "Potentials only proposed the structures. 928 trials, many with annealing, varied the grains' slide and the boundary's number of atoms, in repeats of up to 2 coincidence cells, at the crystal's own composition. Most ran on the learned potential NEP89, and the learned potential PET-MAD ranked the best. The first two searches, which were independent, ended on the same energy. r²SCAN relaxed 5 candidates, and this is the lowest that ended soundly, or the simplest within 0.003 J/m² plus 0.7% of it. The cut is the weakest that the potential found among 77 flat and wavy ones, with the two weakest compared in r²SCAN.", "lab_check": "Our energies of conducting compounds' boundaries have no lab check, as we found no usable measurement.", "our_tests": "These are of samples from all our crystals. Of 62 boundaries searched again, about three times as long and from other seeds, 4 fell by 3 to 5% in energy and no other by over 1%. In 30, grains 1.7 times as thick changed the energy by 1.3% on average (at most 6.5%), and the excess volume by 0.03 Å (10% of its mean). Relaxing 13 again, with no symmetry and the program's own tolerances and test for saddles, left 12 within 0.5%, while one grain of the other transformed. On six, VASP's r²SCAN was within 3% of our DFT code's in the work of separation, and in the energy within 4%, or 0.003 J/m² for a twin of 0.02.", "doubts": ["Its work of separation is an upper bound, as a larger repeat or a further search may find a weaker cut."], "geometry": {"disorientation_deg": 60.0, "lower_grain's_directions": {"x": "[1-10]", "y": "[-1-1-4]"}, "r²SCAN_lattice_constants_A": [5.386, 5.386, 5.386], "in_series": ["the misorientation of the (111) twin, on other planes through [1-10], at 54.7° (the plane's inclination to (111))"]}, "boundary_energy_J_m2": {"r²SCAN": 0.653, "PBEsol": 0.62, "RPBE": 0.565}, "work_of_separation_J_m2": {"r²SCAN": 2.44, "PBEsol": 2.67, "RPBE": 1.87}, "agreement": "The methods agree on the sign of the boundary's energy, and span 13% of r²SCAN's value. The methods agree on the sign of the work of separation, and span 33% of r²SCAN's value.", "r²SCAN_form": {"about": "A bond joins unlike atoms within 2.92 Å, so any between like atoms go uncounted. An atom is disturbed if its nearest shells, of twelve or more atoms, lie, as a root mean square, over a tenth of the shortest bond from their places in either grain. A hole's radius is the distance from its middle to the nearest nucleus. Counts are for one boundary.", "excess_volume_A3_per_A2": 0.25, "repeat_in_coincidence_cells": 1, "repeat's_area_A2": 43.5, "the_boundary's_plane_is": "no mirror or glide plane", "disturbed_atoms_per_nm2": 48.3, "net_bonds_missing_per_nm2": 6.9, "bonds_cut_in_separation_per_nm2": 18.4, "shortest_distances_A": {"bicrystal": {"Ni–Ni": 2.43, "Ni–Si": 2.23, "Si–Si": 2.36}, "bulk": {"Ni–Ni": 3.81, "Ni–Si": 2.33, "Si–Si": 2.69}}, "roomiest_hole's_radius_A": {"bicrystal": 2.33, "bulk": 2.33}}, "r²SCAN_sites": {"about": "The 12 most disturbed of the boundary's unlike sites, and then the bulk's.", "columns": ["element", "height_over_the_boundary_A", "in_each_repeat", "bonds", "shortest_bond_A", "mean_bond_A", "voronoi_volume_A3", "bader_charge_e"], "rows": [["Si", -0.72, 1, 3, 2.23, 2.3, 14.5, 0.22], ["Si", -0.64, 1, 4, 2.32, 2.43, 14.7, 0.42], ["Ni", 0.13, 1, 8, 2.33, 2.39, 12.4, -0.7], ["Ni", 0.35, 1, 7, 2.27, 2.38, 12.2, -0.7], ["Si", -1.07, 1, 5, 2.42, 2.48, 14.7, 0.37], ["Ni", -2.0, 1, 7, 2.25, 2.34, 11.3, -0.84], ["Si", 1.53, 1, 3, 2.33, 2.35, 14.9, 0.27], ["Si", 1.36, 1, 3, 2.33, 2.38, 15.3, 0.33], ["Ni", -0.97, 1, 7, 2.26, 2.33, 12.2, -0.83], ["Si", 1.63, 1, 3, 2.29, 2.29, 14.0, 0.33], ["Si", -1.17, 1, 4, 2.37, 2.45, 16.4, 0.34], ["Si", 1.58, 1, 4, 2.27, 2.32, 13.9, 0.51], ["Ni", "bulk", null, 8, 2.33, 2.33, 11.0, -0.98], ["Si", "bulk", null, 4, 2.33, 2.33, 14.0, 0.49]]}, "r²SCAN_other_forms": [{"repeat_in_coincidence_cells": 1, "boundary_energy_J_m2": 0.728, "excess_volume_A3_per_A2": 0.35}, {"repeat_in_coincidence_cells": 2, "boundary_energy_J_m2": 0.792, "excess_volume_A3_per_A2": 0.22}], "r²SCAN_structure": {"about": "The relaxed bicrystal, in Cartesian Å. One boundary lies at z = 15.06, and the other at about -1.", "cell": [[3.809, 0.0, 0.0], [0.0, 11.426, 0.0], [-1.904, -3.112, 30.115]], "atoms": ["Ni 0.00 5.02 0.74", "Si 0.00 0.63 0.98", "Si 1.90 6.32 1.05", "Ni 1.90 1.87 1.66", "Si 1.90 8.89 1.87", "Si 0.00 3.16 2.04", "Ni 0.00 10.16 2.34", "Si 1.90 -0.04 2.87", "Si 0.00 5.69 2.89", "Ni 1.90 6.98 3.31", "Si 0.00 8.26 3.68", "Si 1.90 2.56 3.80", "Ni 0.00 3.81 4.30", "Si 0.00 10.80 4.60", "Si 1.90 5.09 4.66", "Ni 1.90 0.64 5.12", "Si 1.90 7.62 5.53", "Si 0.00 1.90 5.60", "Ni 0.00 8.90 5.94", "Si 1.90 10.16 6.43", "Si 0.00 4.44 6.51", "Ni 1.90 5.71 6.90", "Si 0.00 6.99 7.29", "Si 1.90 1.27 7.36", "Ni 0.00 2.52 7.86", "Si 0.00 9.53 8.20", "Si 1.90 3.81 8.27", "Ni 1.90 -0.64 8.68", "Si 1.90 6.34 9.14", "Si 0.00 0.63 9.20", "Ni 0.00 7.61 9.50", "Si 1.90 8.86 10.00", "Si 0.00 3.16 10.12", "Ni 1.90 4.44 10.49", "Si 0.00 5.74 10.91", "Si 1.90 0.04 10.92", "Ni 0.00 1.26 11.46", "Si 0.00 8.27 11.76", "Si 1.90 2.53 11.93", "Ni 1.90 9.55 12.14", "Si 1.90 5.10 12.74", "Si 0.00 -0.63 12.82", "Ni 0.00 6.41 13.06", "Si 0.00 1.81 13.89", "Si 1.90 7.57 13.99", "Ni 1.90 3.20 14.09", "Si 1.90 -1.47 14.33", "Si 0.00 4.49 14.42", "Ni 0.00 -0.40 15.18", "Ni 0.00 7.03 15.41", "Si 1.90 3.19 16.42", "Si 0.00 9.01 16.52", "Si 0.00 1.46 16.58", "Si 1.90 -0.53 16.60", "Si 1.90 7.02 16.64", "Si 0.00 5.13 16.69", "Ni 1.90 8.99 17.94", "Ni 1.90 5.02 17.97", "Ni 1.90 1.32 17.97", "Si 1.90 7.02 19.22", "Si 0.00 8.96 19.25", "Si 0.00 1.31 19.28", "Si 0.00 5.06 19.30", "Si 1.90 -0.58 19.31", "Si 1.90 3.18 19.33", "Ni 0.00 7.02 20.55", "Ni 0.00 -0.58 20.65", "Ni 0.00 3.18 20.68", "Si 1.90 7.02 21.90", "Si 0.00 8.90 21.92", "Si 0.00 5.13 21.93", "Si 1.90 3.18 21.98", "Si 1.90 -0.59 21.99", "Si 0.00 1.29 22.01", "Ni 1.90 5.14 23.23", "Ni 1.90 8.90 23.26", "Ni 1.90 1.30 23.36", "Si 0.00 5.14 24.58", "Si 0.00 -2.53 24.60", "Si 1.90 3.26 24.61", "Si 1.90 7.01 24.64", "Si 1.90 -0.65 24.66", "Si 0.00 1.29 24.70", "Ni 0.00 6.99 25.94", "Ni 0.00 3.30 25.95", "Ni 0.00 -0.67 25.97", "Si 1.90 3.18 27.22", "Si 0.00 1.29 27.28", "Si 0.00 -2.59 27.31", "Si 1.90 6.85 27.33", "Si 1.90 -0.70 27.39", "Si 0.00 5.13 27.50", "Ni 1.90 1.29 28.51", "Ni 1.90 -2.71 28.73", "Si 1.90 3.82 29.50", "Si 0.00 -1.65 29.58", "Ni 0.00 5.11 29.82", "Si 0.00 0.74 29.93", "Si 1.90 6.50 30.03"]}, "run_times": ["search for the boundary's low forms, on the learned potential NEP89 (in LAMMPS) and the learned potential PET-MAD, 2 runs: 959 to 1,006 s each on 16 vCPUs (AMD EPYC).", "r²SCAN relaxation of the bulk, in our DFT code (3 atoms): 19 s on 16 vCPUs (AMD EPYC).", "r²SCAN relaxation of one form of the boundary, with single points of it and of the perfect crystal, in our DFT code, 4 runs (90 to 99 atoms): 422 to 676 s each on 16 vCPUs (AMD EPYC).", "r²SCAN relaxation of one form of the boundary, with single points of it and of the perfect crystal, in our DFT code (192 atoms): 438 s on 32 vCPUs (Intel Xeon).", "r²SCAN single points of the bicrystal and the perfect crystal, in our DFT code, 2 runs (90 to 99 atoms): 1,210 to 3,449 s each on 16 vCPUs (AMD EPYC).", "search for the weakest cut, on the learned potential PET-MAD (99 atoms): 120 s on 16 vCPUs (AMD EPYC).", "r²SCAN relaxation and single point of the cleaved cell, in our DFT code, 2 runs (99 atoms): 744 to 1,651 s each on 32 vCPUs (AMD EPYC).", "PBEsol relaxation of the bulk, in our DFT code (3 atoms): 17 s on 16 vCPUs (AMD EPYC).", "PBEsol single points of the bicrystal and the perfect crystal, in our DFT code (99 atoms): 1,409 s on 16 vCPUs (AMD EPYC).", "PBEsol single point of the cleaved cell, in our DFT code (99 atoms): 211 s on 32 vCPUs (AMD EPYC).", "RPBE relaxation of the bulk, in our DFT code (3 atoms): 24 s on 16 vCPUs (AMD EPYC).", "RPBE single points of the bicrystal and the perfect crystal, in our DFT code (99 atoms): 1,033 s on 16 vCPUs (AMD EPYC).", "RPBE single point of the cleaved cell, in our DFT code (99 atoms): 353 s on 32 vCPUs (AMD EPYC).", "r²SCAN single points of the bicrystal and the perfect crystal, in our DFT code (192 atoms): 1,021 s on 32 vCPUs (AMD EPYC)."]}